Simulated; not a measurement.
{"material": "P-62m TaN(11-20) on Pnnm PtO₂(110)", "family": "metals on semiconductors and insulators", "design": {"substrate": "PtO2", "film": "TaN", "fit": 1}, "method": "One abrupt interface between two stoichiometric slabs in vacuum, at 0 K, with the film strained to the substrate. Indices are on the axes of each space group's standard setting. Each crystal was relaxed beforehand in r²SCAN+rVV10 in VASP. The learned potential PET-MAD ranked its faces and endings, and with D3 chose the arrangement, and but for magnetic metals and some other magnets set the film's thinning and inner displacements and each slab's far face, which DFT holds as they are. r²SCAN+rVV10 in our DFT code (PAW, 480 eV, dipole correction) relaxed up to 6 Å on each side of the interface, and the same atoms of each slab alone, for up to three pairs of endings. The values are those of the pair with the highest work of separation less the cost of its two cuts, which is the potential's less what the bare slabs gain in DFT. That pair's bare film is then compared, by its shape, with a table, made once beforehand, of the substrates that this library's calculations relaxed for the same cut of its face. Here the most like of them lies clearly above the lowest in a cell that tiles this one, of those with no more paired anions. So the film is also started from that lowest slab, strained to fit, and relaxed and run in the same way as the search's. It ends 0.23 J/m² lower, so the work of separation, the film's bare levels and the dipole are that film's. Band edges are those of the unstrained bulk crystals in HSE06, plus any spin–orbit shift, lined up by the atoms' potentials in each slab's middle, and followed to the interface along any field there. The spin–orbit shifts of PtO₂ are HSE06's own, on that build. They're how far the whole zone's edges move, against the mean potential, when the coupling is turned on.", "check_against_measurements": {"summary": "The barriers were compared with published measurements on 249 pairs, whatever face was measured and with a pair's two barriers related by its measured gap, and were 0.45 eV off for electrons and 0.53 for holes (root mean square), with the largest misses on wide gaps. Their differences between two substrates under one metal beat predicting none, though for electrons only narrowly without the gaps of over 5 eV, but those between two metals on one substrate didn't: they were 0.44 eV off against 0.38, though 70% of those measured at 0.2 eV or more had the right sign. The works were compared with those of 62 pairs, mostly from liquid drops on ceramics or glass and then raised by 28% (the median by which the solid metals' calculated surface energies exceed their liquids' measured surface tensions), and were 0.76 J/m² too high on average, most of all on nitrides, SiC and diamond, and their differences were worse than predicting none (1.04 against 0.54 J/m²). The dipole is unchecked. Where two metals' barriers were calculated to differ by 0.65 eV or more, the measured difference was typically a third of that, so a ranking of metals is the calculation's, and may not hold in real contacts. The 25 electron barriers that were calculated at 0.6 eV or less, with 1.5 eV or more for holes, were 0.5 eV too low on average. About a fifth of the library was added after this comparison: most of its magnets, ordered alloys and semimetals, every crystal of over 24 atoms, and those with Pr, Nd or a noble gas. Eleven electron barriers with those metals, seven of them Cr's, were then 0.77 eV off, or 0.43 without Cr on BN, which was 2.2 eV too low. Three more were stopped unfinished.", "properties": {"electron barrier": {"bar": "missed, with an error in a change of substrate of 0.63 eV, against a bar of 0.40 and 1.31 for predicting no change", "least_change_taken_as_resolved": "0.65 eV"}, "hole barrier": {"bar": "missed, with an error in a change of substrate of 0.80 eV, against a bar of 0.40 and 1.71 for predicting no change", "least_change_taken_as_resolved": "0.8 eV"}}, "failed": {"a barrier's change between two metals on one substrate": "an error of 0.44 eV, against a bar of 0.40 and 0.38 for predicting no change", "work of separation": "an error in a change of 1.04 J/m², against a bar of 0.45 and 0.54 for predicting no change"}}, "known_limit": "Against measurements of liquid metals on crystals with a gap, this method's works of separation did worse than predicting no change. They are those of ideal, clean faces, and can be many times the measured ones, above all on diamond, SiC and nitrides.", "warnings": ["Nothing tests how far the two crystals would react in time, or whether this interface could be grown. Other faces, endings or oxygen contents can give very different values."], "caution": "Some of these results are doubtful; see the notes after them.", "substrate": {"formula": "PtO2", "space_group": "Pnnm", "lattice_lengths_A": [4.501, 4.525, 3.154], "face": "(110)", "cells_in_the_ending": 1, "outer_planes_before_relaxing": "O, O at 0.9 Å, Pt₂ at 1.2 Å, O at 1.5 Å", "on_the_relaxed_bare_face": "each element's outermost atom lies at a depth of 0.0 Å for O and 1.2 Å for Pt", "hse06_gap_eV": 2.06, "r2scan_rvv10_gap_without_spin_orbit_coupling_eV": 0.87, "spin_orbit_coupling_included": true, "bare_ionisation_energy_eV": 8.36, "bare_electron_affinity_eV": 6.31}, "film": {"formula": "TaN", "space_group": "P-62m", "lattice_lengths_A": [5.193, 5.193, 2.905], "face": "(11-20)", "cells_in_the_ending": 1, "outer_planes_before_relaxing": "N₂, N at 0.5 Å, Ta₃ at 1.0 Å, N₂ at 2.6 Å", "on_the_relaxed_bare_face": "each element's outermost atom lies at a depth of 0.0 Å for N and 0.6 Å for Ta", "note": "The lattice lengths are the unstrained crystal's, and the bare levels the strained film's.", "bare_work_function_eV": 5.15}, "fit": "3 cells of TaN(11-20) on 4 of PtO₂(110), with [1-100] along [1-12], in 80.5 Å² and 258 atoms; the film is strained by +3.1% and −0.3% in the plane and −0.7% along its normal", "values": {"electron_barrier_eV": 0.88, "hole_barrier_eV": 1.18, "work_of_separation_J_per_m2": null, "shortest_distance_across_A": 1.97, "interface_dipole_eV": -2.04}, "standard_errors": {}, "definitions": {"electron_barrier_eV": "The substrate's conduction edge less the Fermi level.", "hole_barrier_eV": "The Fermi level less the substrate's valence edge.", "work_of_separation_J_per_m2": "The energy to part the interface into two relaxed slabs, with the film still strained.", "shortest_distance_across_A": "The shortest distance between an atom of the substrate and one of the film.", "interface_dipole_eV": "How far joining raises the film's levels against the substrate's, from where a common vacuum level puts them."}, "search": ["PtO₂ ends, before relaxing and in one cell of its face, in O, O at 0.9 Å, Pt₂ at 1.2 Å, O at 1.5 Å", "TaN ends, before relaxing and in one cell of its face, in N₂, N at 0.5 Å, Ta₃ at 1.0 Å, N₂ at 2.6 Å"], "other_endings": [], "bonding": "shortest distance across 1.97 Å (Ta–O, the film's atom first); contacts within 1.17 times their covalent radii and 0.7 Å of both atoms' shortest: Ta–O 8.7 per nm² at 1.97–2.38 Å, N–Pt 2.5 per nm² at 2.05–2.25 Å, Ta–Pt 1.2 per nm² at 3.01 Å", "structure": {"cell_A": [[6.309, 6.383, 0.0], [-6.309, 6.383, 0.0], [0.0, 0.0, 48.0]], "symbols": "O O Pt Pt O O O O Pt Pt O O O O Pt Pt O O O O Pt Pt O O O O Pt Pt O O O O Pt Pt O O O O Pt Pt O O O O Pt Pt O O O O Pt Pt O O O O Pt Pt O O O O Pt Pt O O O O Pt Pt O O O O Pt Pt O O O O Pt Pt O O O O Pt Pt O O O O Pt Pt O O O O Pt Pt O O O O Pt Pt O O O O Pt Pt O O O O Pt Pt O O O O Pt Pt O O O O Pt Pt O O O O Pt Pt O O O O Pt Pt O O O O Pt Pt O O O O Pt Pt O O O O Pt Pt O O O O Pt Pt O O Ta Ta Ta N N N Ta Ta Ta N N N Ta Ta Ta N N N Ta Ta Ta N N N Ta Ta Ta N N N Ta Ta Ta N N N Ta Ta Ta N N N Ta Ta Ta N N N Ta Ta Ta N N N Ta Ta Ta N N N Ta Ta Ta N N N Ta Ta Ta N N N Ta Ta Ta N N N Ta Ta Ta N N N Ta Ta Ta N N N", "substrate_atoms": 168, "positions_from_the_learned_potential_A": [[-3.16, 9.55, 6.99], [4.73, 5.24, 7.92], [3.15, 6.45, 8.19], [-1.58, 9.65, 8.19], [-1.58, 7.67, 8.2], [3.15, 3.43, 9.45], [3.15, 6.04, 10.19], [-1.58, 8.29, 11.08], [-3.16, 9.51, 11.4], [4.73, 6.32, 11.4], [-1.58, 10.72, 11.71], [-3.15, 6.62, 12.61], [-3.15, 9.18, 13.38], [4.73, 5.1, 14.28], [3.15, 6.32, 14.59], [-1.58, 9.51, 14.59], [-1.58, 7.53, 14.91], [3.15, 3.45, 15.81], [3.15, 6.01, 16.58], [-1.58, 8.31, 17.47], [-3.15, 9.52, 17.79], [4.73, 6.33, 17.79], [-1.58, 10.74, 18.1], [-3.15, 6.66, 19.0], [-3.15, 9.22, 19.77], [4.73, 5.14, 20.66], [3.15, 6.35, 20.98], [-1.58, 9.54, 20.98], [-1.58, 7.56, 21.3], [3.15, 3.48, 22.19], [3.15, 6.04, 22.96], [-1.57, 8.31, 23.87], [-3.15, 9.53, 24.15], [4.73, 6.33, 24.18], [-1.57, 10.74, 24.46], [-3.15, 6.57, 25.38], [-3.15, 9.2, 26.13], [4.77, 5.08, 27.0], [-3.18, 6.31, 27.58], [-1.56, 9.53, 27.3], [-1.62, 7.57, 27.76], [3.18, 3.6, 28.46], [-0.0, 3.17, 6.99], [1.58, 5.24, 7.92], [-0.0, 6.45, 8.19], [1.57, 3.27, 8.19], [-4.73, 7.67, 8.2], [-0.0, 3.43, 9.45], [0.0, 6.04, 10.19], [1.58, 1.91, 11.08], [-0.0, 3.13, 11.4], [1.58, 6.32, 11.4], [1.58, 4.34, 11.71], [0.0, 0.24, 12.61], [0.0, 2.8, 13.38], [1.58, 5.1, 14.28], [0.0, 6.32, 14.59], [1.58, 3.12, 14.59], [-4.73, 7.53, 14.91], [-0.0, 3.45, 15.81], [0.0, 6.01, 16.58], [1.58, 1.93, 17.47], [-0.0, 3.14, 17.79], [1.58, 6.33, 17.79], [1.58, 4.35, 18.1], [-0.0, 0.28, 19.0], [0.0, 2.83, 19.77], [1.58, 5.14, 20.66], [0.0, 6.35, 20.98], [1.58, 3.16, 20.98], [-4.73, 7.56, 21.3], [0.0, 3.48, 22.19], [0.0, 6.04, 22.96], [1.58, 1.93, 23.86], [-0.01, 3.14, 24.15], [1.57, 6.32, 24.19], [1.57, 4.35, 24.48], [0.01, 0.23, 25.38], [0.01, 2.76, 26.09], [1.52, 5.12, 27.07], [0.06, 12.61, 27.36], [1.57, 3.18, 27.32], [-4.72, 7.56, 27.91], [-0.1, 3.32, 28.46], [-0.0, 9.55, 6.99], [-4.73, 5.24, 7.92], [-0.0, 0.07, 8.19], [1.57, 9.65, 8.19], [1.57, 7.67, 8.2], [-0.0, 9.81, 9.45], [0.0, 12.42, 10.19], [1.58, 8.29, 11.08], [-0.0, 9.51, 11.4], [-4.73, 6.32, 11.4], [1.58, 10.72, 11.71], [-0.0, 6.62, 12.61], [0.0, 9.18, 13.38], [-4.73, 5.1, 14.28], [0.0, 12.7, 14.59], [1.58, 9.51, 14.59], [1.58, 7.53, 14.91], [-0.0, 9.83, 15.81], [-0.0, 12.39, 16.58], [1.58, 8.31, 17.47], [0.0, 9.52, 17.79], [-4.73, 6.33, 17.79], [1.58, 10.74, 18.1], [0.0, 6.66, 19.0], [0.0, 9.22, 19.77], [-4.73, 5.14, 20.66], [0.0, 12.73, 20.98], [1.58, 9.54, 20.98], [1.58, 7.56, 21.3], [0.0, 9.87, 22.19], [0.0, 12.42, 22.96], [1.58, 8.3, 23.86], [0.01, 9.52, 24.15], [-4.72, 6.34, 24.16], [1.58, 10.74, 24.46], [-0.01, 6.56, 25.44], [0.02, 9.14, 26.11], [-4.66, 5.05, 27.09], [-0.07, 6.32, 27.5], [1.59, 9.45, 27.34], [1.56, 7.48, 27.78], [0.04, 9.6, 28.57], [3.15, 9.55, 6.99], [-1.58, 5.24, 7.92], [-3.16, 6.45, 8.19], [-1.58, 3.27, 8.19], [4.73, 7.67, 8.2], [-3.16, 3.43, 9.45], [-3.15, 6.04, 10.19], [-1.58, 1.91, 11.08], [3.15, 9.51, 11.4], [-1.58, 6.32, 11.4], [-1.58, 4.34, 11.71], [3.15, 6.62, 12.61], [3.15, 9.18, 13.38], [-1.58, 5.1, 14.28], [-3.15, 6.32, 14.59], [-1.58, 3.12, 14.59], [4.73, 7.53, 14.91], [-3.15, 3.45, 15.81], [-3.15, 6.01, 16.58], [-1.58, 1.93, 17.47], [3.15, 9.52, 17.79], [-1.58, 6.33, 17.79], [-1.58, 4.35, 18.1], [3.15, 6.66, 19.0], [3.15, 9.22, 19.77], [-1.58, 5.14, 20.66], [-3.15, 6.35, 20.98], [-1.58, 3.16, 20.98], [4.73, 7.56, 21.3], [-3.15, 3.48, 22.19], [-3.15, 6.04, 22.96], [-1.58, 1.92, 23.87], [3.15, 9.52, 24.15], [-1.58, 6.33, 24.18], [-1.59, 4.36, 24.53], [3.14, 6.59, 25.42], [3.12, 9.15, 26.1], [-1.67, 5.02, 27.59], [3.15, 6.25, 27.45], [-1.6, 3.0, 27.26], [4.75, 7.44, 27.5], [-3.08, 3.22, 28.89], [0.13, 2.86, 41.01], [5.38, 6.03, 40.61], [3.31, 3.96, 40.58], [3.3, 6.07, 40.79], [-0.98, 1.73, 39.83], [1.25, 4.0, 39.84], [3.28, 6.04, 38.4], [2.22, 2.85, 38.24], [0.13, 0.73, 38.24], [0.13, 2.85, 37.68], [2.07, 4.82, 37.29], [4.49, 7.27, 37.29], [0.12, 2.85, 35.69], [5.38, 6.04, 35.69], [3.28, 3.92, 35.69], [3.28, 6.04, 35.14], [-1.11, 1.59, 34.68], [1.35, 4.12, 34.68], [3.26, 6.06, 33.15], [2.21, 2.83, 33.14], [0.13, 0.73, 33.1], [0.12, 2.88, 32.51], [2.1, 4.78, 32.19], [4.46, 7.32, 32.18], [-0.01, 2.81, 30.46], [5.16, 6.09, 30.57], [3.15, 3.69, 30.5], [3.18, 6.1, 29.79], [-1.24, 1.5, 29.76], [1.31, 4.17, 29.96], [-4.07, 7.11, 41.01], [1.17, 10.29, 40.61], [-0.89, 8.22, 40.58], [-0.91, 10.32, 40.79], [-5.19, 5.98, 39.83], [-2.96, 8.25, 39.84], [-0.93, 10.3, 38.4], [-1.98, 7.1, 38.24], [-4.07, 4.99, 38.24], [-4.08, 7.11, 37.68], [-2.13, 9.08, 37.29], [0.28, 11.52, 37.29], [-4.08, 7.11, 35.69], [1.17, 10.3, 35.69], [-0.93, 8.17, 35.69], [-0.93, 10.3, 35.14], [-5.31, 5.84, 34.68], [-2.85, 8.37, 34.68], [-0.92, 10.3, 33.03], [-2.0, 7.07, 33.15], [-4.04, 4.99, 32.98], [-4.11, 7.14, 32.42], [-2.21, 8.96, 32.23], [0.31, 11.61, 32.07], [-4.33, 7.01, 30.17], [0.88, 10.37, 30.28], [-0.92, 8.1, 30.65], [-1.12, 10.29, 30.53], [0.42, 12.18, 29.32], [-2.81, 8.09, 29.98], [-1.97, 4.99, 41.01], [3.27, 8.16, 40.61], [1.21, 6.09, 40.58], [1.19, 8.19, 40.79], [-3.08, 3.85, 39.83], [-0.86, 6.13, 39.84], [1.18, 8.17, 38.4], [0.12, 4.98, 38.24], [-1.97, 2.86, 38.24], [-1.97, 4.98, 37.68], [-0.03, 6.95, 37.29], [2.39, 9.39, 37.29], [-1.98, 4.98, 35.69], [3.28, 8.17, 35.69], [1.17, 6.04, 35.69], [1.18, 8.17, 35.14], [-3.21, 3.72, 34.68], [-0.75, 6.24, 34.68], [1.19, 8.2, 33.04], [0.12, 4.98, 33.14], [-1.96, 2.89, 33.12], [-1.91, 4.98, 32.43], [-0.1, 6.86, 32.16], [2.52, 9.43, 32.16], [-2.05, 4.86, 29.8], [3.25, 8.23, 30.56], [1.22, 6.02, 30.6], [1.16, 8.24, 30.4], [-3.75, 5.18, 30.7], [-0.57, 6.24, 29.62]], "relaxed_positions_A": [[-3.16, 9.55, 6.99], [4.73, 5.24, 7.92], [3.15, 6.45, 8.19], [-1.58, 9.65, 8.19], [-1.58, 7.67, 8.2], [3.15, 3.43, 9.45], [3.15, 6.04, 10.19], [-1.58, 8.29, 11.08], [-3.16, 9.51, 11.4], [4.73, 6.32, 11.4], [-1.58, 10.72, 11.71], [-3.15, 6.62, 12.61], [-3.15, 9.18, 13.38], [4.73, 5.1, 14.28], [3.15, 6.32, 14.59], [-1.58, 9.51, 14.59], [-1.58, 7.53, 14.91], [3.15, 3.45, 15.81], [3.15, 6.01, 16.58], [-1.58, 8.31, 17.47], [-3.15, 9.52, 17.79], [4.73, 6.33, 17.79], [-1.58, 10.74, 18.1], [-3.15, 6.66, 19.0], [-3.15, 9.22, 19.77], [4.73, 5.14, 20.66], [3.15, 6.35, 20.98], [-1.58, 9.54, 20.98], [-1.58, 7.56, 21.3], [3.15, 3.48, 22.19], [3.15, 6.04, 22.96], [-1.59, 8.31, 23.85], [-3.15, 9.54, 24.17], [4.74, 6.34, 24.17], [-1.58, 10.75, 24.46], [-3.14, 6.57, 25.39], [-3.16, 9.25, 26.18], [4.78, 5.16, 26.94], [-3.18, 6.38, 27.67], [-1.56, 9.62, 27.31], [-1.6, 7.67, 27.84], [3.21, 3.76, 28.52], [-0.0, 3.17, 6.99], [1.58, 5.24, 7.92], [-0.0, 6.45, 8.19], [1.57, 3.27, 8.19], [-4.73, 7.67, 8.2], [-0.0, 3.43, 9.45], [0.0, 6.04, 10.19], [1.58, 1.91, 11.08], [-0.0, 3.13, 11.4], [1.58, 6.32, 11.4], [1.58, 4.34, 11.71], [0.0, 0.24, 12.61], [0.0, 2.8, 13.38], [1.58, 5.1, 14.28], [0.0, 6.32, 14.59], [1.58, 3.12, 14.59], [-4.73, 7.53, 14.91], [0.0, 3.45, 15.81], [0.0, 6.01, 16.58], [1.58, 1.93, 17.47], [0.0, 3.14, 17.79], [1.58, 6.33, 17.79], [1.58, 4.35, 18.1], [0.0, 0.28, 19.0], [0.0, 2.83, 19.77], [1.58, 5.14, 20.66], [0.0, 6.35, 20.98], [1.58, 3.16, 20.98], [-4.73, 7.56, 21.3], [0.0, 3.48, 22.19], [0.0, 6.04, 22.96], [1.59, 1.94, 23.85], [0.02, 3.15, 24.17], [1.56, 6.33, 24.18], [1.59, 4.36, 24.5], [0.02, 0.25, 25.38], [0.1, 2.78, 26.12], [1.48, 5.18, 27.06], [0.04, 12.7, 27.39], [1.56, 3.25, 27.37], [-4.74, 7.65, 27.97], [-0.14, 3.25, 28.5], [-0.0, 9.55, 6.99], [-4.73, 5.24, 7.92], [-0.0, 0.07, 8.19], [1.57, 9.65, 8.19], [1.57, 7.67, 8.2], [-0.0, 9.81, 9.45], [0.0, 12.42, 10.19], [1.58, 8.29, 11.08], [-0.0, 9.51, 11.4], [-4.73, 6.32, 11.4], [1.58, 10.72, 11.71], [0.0, 6.62, 12.61], [0.0, 9.18, 13.38], [-4.73, 5.1, 14.28], [0.0, 12.7, 14.59], [1.58, 9.51, 14.59], [1.58, 7.53, 14.91], [0.0, 9.83, 15.81], [0.0, 12.39, 16.58], [1.58, 8.31, 17.47], [0.0, 9.52, 17.79], [-4.73, 6.33, 17.79], [1.58, 10.74, 18.1], [0.0, 6.66, 19.0], [0.0, 9.22, 19.77], [-4.73, 5.14, 20.66], [0.0, 12.73, 20.98], [1.58, 9.54, 20.98], [1.58, 7.56, 21.3], [0.0, 9.87, 22.19], [0.0, 12.42, 22.96], [1.56, 8.31, 23.85], [-0.02, 9.53, 24.15], [-4.71, 6.35, 24.17], [1.58, 10.74, 24.47], [-0.03, 6.57, 25.45], [-0.07, 9.16, 26.08], [-4.64, 5.16, 27.11], [-0.1, 6.37, 27.52], [1.7, 9.53, 27.2], [1.6, 7.56, 27.69], [0.16, 9.83, 28.42], [3.15, 9.55, 6.99], [-1.58, 5.24, 7.92], [-3.16, 6.45, 8.19], [-1.58, 3.27, 8.19], [4.73, 7.67, 8.2], [-3.16, 3.43, 9.45], [-3.15, 6.04, 10.19], [-1.58, 1.91, 11.08], [3.15, 9.51, 11.4], [-1.58, 6.32, 11.4], [-1.58, 4.34, 11.71], [3.15, 6.62, 12.61], [3.15, 9.18, 13.38], [-1.58, 5.1, 14.28], [-3.15, 6.32, 14.59], [-1.58, 3.12, 14.59], [4.73, 7.53, 14.91], [-3.15, 3.45, 15.81], [-3.15, 6.01, 16.58], [-1.58, 1.93, 17.47], [3.15, 9.52, 17.79], [-1.58, 6.33, 17.79], [-1.58, 4.35, 18.1], [3.15, 6.66, 19.0], [3.15, 9.22, 19.77], [-1.58, 5.14, 20.66], [-3.15, 6.35, 20.98], [-1.58, 3.16, 20.98], [4.73, 7.56, 21.3], [-3.15, 3.48, 22.19], [-3.15, 6.04, 22.96], [-1.56, 1.94, 23.85], [3.16, 9.53, 24.12], [-1.59, 6.34, 24.19], [-1.58, 4.36, 24.52], [3.14, 6.61, 25.38], [3.16, 9.12, 26.03], [-1.69, 5.07, 27.63], [3.13, 6.32, 27.37], [-1.68, 3.08, 27.23], [4.71, 7.5, 27.53], [-3.31, 3.59, 29.62], [-0.01, 2.98, 41.14], [5.23, 6.15, 40.75], [3.17, 4.08, 40.71], [3.15, 6.18, 40.93], [-1.12, 1.84, 39.97], [1.1, 4.12, 39.97], [3.14, 6.16, 38.53], [2.08, 2.97, 38.38], [-0.01, 0.85, 38.37], [-0.01, 2.97, 37.81], [1.93, 4.94, 37.42], [4.35, 7.39, 37.42], [-0.02, 2.97, 35.82], [5.24, 6.16, 35.82], [3.13, 4.03, 35.82], [3.14, 6.16, 35.27], [-1.25, 1.71, 34.81], [1.21, 4.23, 34.81], [3.12, 6.15, 33.27], [2.07, 2.96, 33.25], [-0.01, 0.86, 33.24], [-0.01, 2.98, 32.66], [1.91, 4.88, 32.31], [4.34, 7.43, 32.33], [-0.06, 2.98, 30.53], [5.13, 6.23, 30.67], [3.12, 3.86, 30.59], [3.13, 6.2, 30.07], [-1.4, 1.68, 29.91], [1.29, 4.3, 29.93], [-4.21, 7.23, 41.14], [1.03, 10.41, 40.75], [-1.04, 8.34, 40.71], [-1.05, 10.44, 40.93], [-5.33, 6.1, 39.97], [-3.1, 8.37, 39.97], [-1.07, 10.42, 38.53], [-2.13, 7.22, 38.38], [-4.21, 5.11, 38.37], [-4.22, 7.23, 37.81], [-2.28, 9.2, 37.42], [0.14, 11.64, 37.42], [-4.23, 7.23, 35.82], [1.03, 10.42, 35.82], [-1.07, 8.29, 35.82], [-1.07, 10.42, 35.27], [-5.45, 5.96, 34.81], [-2.99, 8.49, 34.81], [-1.11, 10.44, 33.2], [-2.14, 7.22, 33.28], [-4.25, 5.09, 33.09], [-4.26, 7.29, 32.61], [-2.33, 9.11, 32.32], [0.09, 11.77, 32.24], [-4.44, 7.17, 30.29], [0.87, 10.45, 30.16], [-1.03, 8.21, 30.7], [-1.1, 10.31, 30.48], [0.37, 12.34, 29.38], [-2.89, 8.23, 30.02], [-2.11, 5.11, 41.14], [3.13, 8.28, 40.75], [1.07, 6.21, 40.71], [1.05, 8.31, 40.93], [-3.23, 3.97, 39.97], [-1.0, 6.24, 39.97], [1.03, 8.29, 38.53], [-0.02, 5.1, 38.38], [-2.11, 2.98, 38.37], [-2.12, 5.1, 37.81], [-0.17, 7.07, 37.42], [2.25, 9.51, 37.42], [-2.12, 5.1, 35.82], [3.13, 8.29, 35.82], [1.03, 6.16, 35.82], [1.03, 8.29, 35.27], [-3.35, 3.84, 34.81], [-0.89, 6.36, 34.81], [1.06, 8.26, 33.22], [-0.02, 5.09, 33.24], [-2.09, 2.99, 33.26], [-2.07, 5.12, 32.55], [-0.22, 6.99, 32.27], [2.35, 9.5, 32.32], [-2.13, 5.02, 30.36], [3.13, 8.3, 30.73], [1.09, 6.08, 30.68], [1.03, 8.31, 30.36], [-4.0, 5.4, 31.02], [-0.69, 6.3, 29.69]], "largest_force_eV_per_A": 0.073}, "notes_on_the_results": {"warnings": ["Alone, the slab of PtO₂ has states deep in its gap, as a face that isn't fully reconstructed does. Its bare levels, the dipole and the work may therefore be far from a real surface's, and so may the line-up where the crystals hardly bond.", "The joined cell has rearranged, moving an atom of N in TaN by 2.2 Å, and another search could end elsewhere.", "The crystals have begun to react or mix, and the values include that. These atoms have lost at least half of their shortest bonds to their own crystal, and are bonded to the other: 1 O of PtO₂ (from Pt to Ta).", "Alone, the slab of TaN has rearranged, moving an atom of Ta by 1.5 Å. Its bare levels are that slab's, and the work is measured against it.", "The joined cell is the search's own, and wasn't started again from the lower bare film, so it may not be the lowest. A lower one would have a higher work, and could have another line-up and dipole.", "The comparison with measurements had each search's own bare slabs and joined cell, so it doesn't test a work that is found this way.", "The comparison with measurements had no search of the whole zone, and took every spin–orbit shift from r²SCAN, so it doesn't test how the edges of PtO₂ are found here."], "why_null": "Values of work_of_separation_J_per_m2 that aren't known to be sound are left out."}, "run_times": ["structure search with the learned potential PET-MAD and D3 (258 atoms): 771 s on 16 vCPUs (Intel Xeon).", "r²SCAN+rVV10 potentials and edges of a bulk crystal in our DFT code (6 atoms): 5 s on 16 vCPUs (AMD EPYC).", "HSE06 band edges of a bulk crystal in our DFT code (6 atoms): 6 s on 16 vCPUs (AMD EPYC).", "r²SCAN+rVV10 relaxation of a slab in our DFT code, 3 runs (90 to 258 atoms): 264 to 2,732 s each on 16 vCPUs (Intel Xeon).", "r²SCAN+rVV10 single point of a slab in our DFT code (258 atoms): 689 s on 60 vCPUs (Intel Xeon).", "r²SCAN+rVV10 single point of a slab in our DFT code, 2 runs (90 to 168 atoms): 104 to 600 s each on 16 vCPUs (Intel Xeon).", "r²SCAN+rVV10 relaxation of the film that starts from the table's slab in our DFT code (90 atoms): 409 s on 16 vCPUs (Intel Xeon).", "r²SCAN+rVV10 single point of the film that starts from the table's slab in our DFT code (90 atoms): 92 s on 16 vCPUs (Intel Xeon).", "HSE06 band edges of PtO₂, at listed points and over the zone, in our DFT code (6 atoms): 10 s on 16 vCPUs (Intel Xeon).", "HSE06 band edges of PtO₂ over the zone, without and with spin–orbit coupling, each started from r²SCAN, in our DFT code (6 atoms): 64 s on 16 vCPUs (Intel Xeon)."]}